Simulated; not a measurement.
{"series": "The (001) films of TaP (TaAs type) whose faces are the two unlike sides of one cut, with the upper ending in Ta, with O on the upper face", "what_changes": "the thickness", "about": "These values are gathered from the members' own records, and the series may have further members that aren't given here. A pair of members is compared in the methods that have both. The methods disagree on it if two put it in opposite orders, each by more than any stated margin, and it's otherwise too close to tell if one is within that margin. Signs are counted likewise. A percentage is null where the mean size is within the margin. Agreement between methods doesn't show that they're right.", "quantities": [{"quantity": "the ballistic conductance per area along [100], in 1/(fΩ m²)", "methods_and_checks": ["Plane-wave DFT in VASP, for perfect, free-standing cuts through the crystal, relaxed in r²SCAN, and scaled to each other method's lattice. The cover has one atom in each repeat of the bare film, or 9.0 per nm². It's perfectly ordered, so it changes the bands but scatters nothing. Its atoms lie 3.3 Å apart, in rows that are 3.3 Å apart and run at 0° to [100] and 90° to [010]. PBEsol+SOC has spin–orbit coupling. Sizes are nominal. The ballistic conductance counts the open channels at 300 K, and isn't a resistivity. It hasn't been checked against measurements."], "members": [{"member": "0.57 nm, of Ta2OP2", "note": "Of the bare film. It has moments in r²SCAN, unlike the bulk in these runs. r²SCAN tends to overestimate a metal's moments, so they may be too large or spurious. Of the bare film. The methods differ by over half on the largest moment, which is part of their spread.", "r²SCAN": 0.384, "PBEsol": 0.413, "RPBE": 0.393, "PBEsol+SOC": 0.414}, {"member": "1.14 nm, of Ta4OP4", "note": "Of the bare film. It has moments in r²SCAN, unlike the bulk in these runs. r²SCAN tends to overestimate a metal's moments, so they may be too large or spurious. Of the bare film. The methods differ by over half on the largest moment, which is part of their spread.", "r²SCAN": 0.298, "PBEsol": 0.311, "RPBE": 0.293, "PBEsol+SOC": 0.295}], "agreement": {"margin": 0.001, "all methods": {"on_each_member's_sign": {"agree": 2, "disagree": 0}, "on_each_pair's_order": {"agree": 1, "disagree": 0}}, "PBEsol against r²SCAN": {"on_each_member's_sign": {"agree": 2, "disagree": 0}, "on_each_pair's_order": {"agree": 1, "disagree": 0}, "mean_difference": 0.021, "mean_absolute_difference_as_percent_of_the_mean_size": 6.2, "mean_absolute_difference_in_changes_between_members_as_percent_of_their_mean_size": 18.6}, "RPBE against r²SCAN": {"on_each_member's_sign": {"agree": 2, "disagree": 0}, "on_each_pair's_order": {"agree": 1, "disagree": 0}, "mean_difference": 0.002, "mean_absolute_difference_as_percent_of_the_mean_size": 2.1, "mean_absolute_difference_in_changes_between_members_as_percent_of_their_mean_size": 16.3}, "PBEsol+SOC against r²SCAN": {"on_each_member's_sign": {"agree": 2, "disagree": 0}, "on_each_pair's_order": {"agree": 1, "disagree": 0}, "mean_difference": 0.0135, "mean_absolute_difference_as_percent_of_the_mean_size": 4.8, "mean_absolute_difference_in_changes_between_members_as_percent_of_their_mean_size": 38.4}}}, {"quantity": "the ballistic conductance per area along [010], in 1/(fΩ m²)", "methods_and_checks": ["Plane-wave DFT in VASP, for perfect, free-standing cuts through the crystal, relaxed in r²SCAN, and scaled to each other method's lattice. The cover has one atom in each repeat of the bare film, or 9.0 per nm². It's perfectly ordered, so it changes the bands but scatters nothing. Its atoms lie 3.3 Å apart, in rows that are 3.3 Å apart and run at 0° to [100] and 90° to [010]. PBEsol+SOC has spin–orbit coupling. Sizes are nominal. The ballistic conductance counts the open channels at 300 K, and isn't a resistivity. It hasn't been checked against measurements."], "members": [{"member": "0.57 nm, of Ta2OP2", "note": "Of the bare film. It has moments in r²SCAN, unlike the bulk in these runs. r²SCAN tends to overestimate a metal's moments, so they may be too large or spurious. Of the bare film. The methods differ by over half on the largest moment, which is part of their spread.", "r²SCAN": 0.529, "PBEsol": 0.577, "RPBE": 0.544, "PBEsol+SOC": 0.573}, {"member": "1.14 nm, of Ta4OP4", "note": "Of the bare film. It has moments in r²SCAN, unlike the bulk in these runs. r²SCAN tends to overestimate a metal's moments, so they may be too large or spurious. Of the bare film. The methods differ by over half on the largest moment, which is part of their spread.", "r²SCAN": 0.29, "PBEsol": 0.337, "RPBE": 0.303, "PBEsol+SOC": 0.325}], "agreement": {"margin": 0.001, "all methods": {"on_each_member's_sign": {"agree": 2, "disagree": 0}, "on_each_pair's_order": {"agree": 1, "disagree": 0}}, "PBEsol against r²SCAN": {"on_each_member's_sign": {"agree": 2, "disagree": 0}, "on_each_pair's_order": {"agree": 1, "disagree": 0}, "mean_difference": 0.0475, "mean_absolute_difference_as_percent_of_the_mean_size": 11.6, "mean_absolute_difference_in_changes_between_members_as_percent_of_their_mean_size": 0.4}, "RPBE against r²SCAN": {"on_each_member's_sign": {"agree": 2, "disagree": 0}, "on_each_pair's_order": {"agree": 1, "disagree": 0}, "mean_difference": 0.014, "mean_absolute_difference_as_percent_of_the_mean_size": 3.4, "mean_absolute_difference_in_changes_between_members_as_percent_of_their_mean_size": 0.8}, "PBEsol+SOC against r²SCAN": {"on_each_member's_sign": {"agree": 2, "disagree": 0}, "on_each_pair's_order": {"agree": 1, "disagree": 0}, "mean_difference": 0.0395, "mean_absolute_difference_as_percent_of_the_mean_size": 9.6, "mean_absolute_difference_in_changes_between_members_as_percent_of_their_mean_size": 3.8}}}, {"quantity": "the adsorption energy over half a molecule, in eV", "methods_and_checks": ["Plane-wave DFT in VASP, for perfect, free-standing cuts through the crystal, relaxed in r²SCAN, and scaled to each other method's lattice. The cover has one atom in each repeat of the bare film, or 9.0 per nm². It's perfectly ordered, so it changes the bands but scatters nothing. Its atoms lie 3.3 Å apart, in rows that are 3.3 Å apart and run at 0° to [100] and 90° to [010]. PBEsol+SOC has spin–orbit coupling. Sizes are nominal. The ballistic conductance counts the open channels at 300 K, and isn't a resistivity. It hasn't been checked against measurements."], "members": [{"member": "0.57 nm, of Ta2OP2", "note": "Of the bare film. It has moments in r²SCAN, unlike the bulk in these runs. r²SCAN tends to overestimate a metal's moments, so they may be too large or spurious. Of the bare film. The methods differ by over half on the largest moment, which is part of their spread.", "r²SCAN": -4.79, "PBEsol": -4.74, "RPBE": -4.33}, {"member": "1.14 nm, of Ta4OP4", "note": "Of the bare film. It has moments in r²SCAN, unlike the bulk in these runs. r²SCAN tends to overestimate a metal's moments, so they may be too large or spurious. Of the bare film. The methods differ by over half on the largest moment, which is part of their spread.", "r²SCAN": -4.69, "PBEsol": -4.62, "RPBE": -4.23}], "agreement": {"margin": 0.03, "all methods": {"on_each_member's_sign": {"agree": 2, "disagree": 0}, "on_each_pair's_order": {"agree": 1, "disagree": 0}}, "PBEsol against r²SCAN": {"on_each_member's_sign": {"agree": 2, "disagree": 0}, "on_each_pair's_order": {"agree": 1, "disagree": 0}, "mean_difference": 0.06, "mean_absolute_difference_as_percent_of_the_mean_size": 1.3, "mean_absolute_difference_in_changes_between_members_as_percent_of_their_mean_size": 20.0}, "RPBE against r²SCAN": {"on_each_member's_sign": {"agree": 2, "disagree": 0}, "on_each_pair's_order": {"agree": 1, "disagree": 0}, "mean_difference": 0.46, "mean_absolute_difference_as_percent_of_the_mean_size": 9.7, "mean_absolute_difference_in_changes_between_members_as_percent_of_their_mean_size": 0.0}}}]}